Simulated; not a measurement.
{"series": "Wet etching by F⁻, with 3 further water molecules: Si–OSiH₃, with OH or NH₂ on the centre", "what_changes": "the number of NH₂ groups on the centre", "about": "These values are gathered from the members' own records, and the series may have further members that aren't given here. A pair of members is compared in the methods that have both. The methods disagree on it if two put it in opposite orders, each by more than any stated margin, and it's otherwise too close to tell if one is within that margin. Signs are counted likewise. A percentage is null where the mean size is within the margin. Agreement between methods doesn't show that they're right.", "quantities": [{"quantity": "the free-energy barrier at 25 °C, in kJ/mol, as the largest rise from the separate reactants, their complex or an intermediate", "methods_and_checks": ["Each cluster is a free molecule, whose name gives the bond that breaks after a dash, or as atoms 1 and 2 of its SMILES, and one step's rate isn't a film's etch rate. The functionals' values are def2-TZVPD single points by PySCF 2.15.1, in SMD water unless another continuum is named, on B3LYP-D4's structures, which a learned potential proposed, and with B3LYP-D4's vibrations. Any CCSD(T) is Psi4 1.11's DLPNO, with MP2's correction to the basis limit and ωB97M-V's solvation. The separate reactants are the cluster alone, and the etchant with its waters, each at 1 mol/L but for water, which is pure. Every method's barrier is along the path whose top is the lowest found by ωB97M-V, though it may start from a minimum beside that path, and every method's highest free energy is on that same path, which needn't be the lowest by the other methods. These calculations missed their check against measurements. ωB97M-V's barriers are 13 kJ/mol (17%) off on average for molecules in water, and order 49 of 53 clearly different pairs rightly, but its differences are about as far off as the measured ones are large. Against films' etch rates it's 27 kJ/mol (30%) off for Si, Ge and their compounds, and 44 (54%) too low for metals' oxides. It orders only 24 of 35 clear pairs of films rightly, and wrongly makes nitride faster than silica in dilute HF, and Ge slower than Si in H₂O₂."], "members": [{"member": "Si(OH)₃–OSiH₃", "note": "Associative.", "ωB97M-V": 57.1, "PBE0-D3(BJ)": 58.0, "r²SCAN-D4": 48.9, "LC-ωPBE-D3(BJ)": 68.0, "CCSD(T)": 59.6, "ωB97M-V in C-PCM": 52.3}, {"member": "Si(NH₂)(OH)₂–OSiH₃", "note": "Associative.", "ωB97M-V": 61.0, "PBE0-D3(BJ)": 60.6, "r²SCAN-D4": 49.9, "LC-ωPBE-D3(BJ)": 70.6, "CCSD(T)": 64.1, "ωB97M-V in C-PCM": 58.5}, {"member": "Si(NH₂)₂(OH)–OSiH₃", "note": "Associative.", "ωB97M-V": 67.7, "PBE0-D3(BJ)": 66.5, "r²SCAN-D4": 56.2, "LC-ωPBE-D3(BJ)": 76.9, "CCSD(T)": 70.9, "ωB97M-V in C-PCM": 65.3}, {"member": "Si(NH₂)₃–OSiH₃", "note": "Associative.", "ωB97M-V": 69.3, "PBE0-D3(BJ)": 69.2, "r²SCAN-D4": 60.5, "LC-ωPBE-D3(BJ)": 77.6, "CCSD(T)": 73.6, "ωB97M-V in C-PCM": 71.4}], "agreement": {"margin": 4.0, "all methods": {"on_each_member's_sign": {"agree": 4, "disagree": 0}, "on_each_pair's_order": {"agree": 4, "disagree": 0, "too_close_to_tell": 2}}, "PBE0-D3(BJ) against ωB97M-V": {"on_each_member's_sign": {"agree": 4, "disagree": 0}, "on_each_pair's_order": {"agree": 4, "disagree": 0, "too_close_to_tell": 2}, "mean_difference": -0.2, "mean_absolute_difference_as_percent_of_the_mean_size": 1.0, "mean_absolute_difference_in_changes_between_members_as_percent_of_their_mean_size": 15.2}, "r²SCAN-D4 against ωB97M-V": {"on_each_member's_sign": {"agree": 4, "disagree": 0}, "on_each_pair's_order": {"agree": 4, "disagree": 0, "too_close_to_tell": 2}, "mean_difference": -9.9, "mean_absolute_difference_as_percent_of_the_mean_size": 15.5, "mean_absolute_difference_in_changes_between_members_as_percent_of_their_mean_size": 28.2}, "LC-ωPBE-D3(BJ) against ωB97M-V": {"on_each_member's_sign": {"agree": 4, "disagree": 0}, "on_each_pair's_order": {"agree": 4, "disagree": 0, "too_close_to_tell": 2}, "mean_difference": 9.5, "mean_absolute_difference_as_percent_of_the_mean_size": 14.9, "mean_absolute_difference_in_changes_between_members_as_percent_of_their_mean_size": 18.9}, "CCSD(T) against ωB97M-V": {"on_each_member's_sign": {"agree": 4, "disagree": 0}, "on_each_pair's_order": {"agree": 4, "disagree": 0, "too_close_to_tell": 2}, "mean_difference": 3.27, "mean_absolute_difference_as_percent_of_the_mean_size": 5.1, "mean_absolute_difference_in_changes_between_members_as_percent_of_their_mean_size": 12.7}, "ωB97M-V in C-PCM against ωB97M-V": {"on_each_member's_sign": {"agree": 4, "disagree": 0}, "on_each_pair's_order": {"agree": 4, "disagree": 0, "too_close_to_tell": 2}, "mean_difference": -1.9, "mean_absolute_difference_as_percent_of_the_mean_size": 4.6, "mean_absolute_difference_in_changes_between_members_as_percent_of_their_mean_size": 48.0}}}, {"quantity": "the path's highest free energy above the separate reactants at 25 °C, in kJ/mol", "methods_and_checks": ["Each cluster is a free molecule, whose name gives the bond that breaks after a dash, or as atoms 1 and 2 of its SMILES, and one step's rate isn't a film's etch rate. The functionals' values are def2-TZVPD single points by PySCF 2.15.1, in SMD water unless another continuum is named, on B3LYP-D4's structures, which a learned potential proposed, and with B3LYP-D4's vibrations. Any CCSD(T) is Psi4 1.11's DLPNO, with MP2's correction to the basis limit and ωB97M-V's solvation. The separate reactants are the cluster alone, and the etchant with its waters, each at 1 mol/L but for water, which is pure. Every method's barrier is along the path whose top is the lowest found by ωB97M-V, though it may start from a minimum beside that path, and every method's highest free energy is on that same path, which needn't be the lowest by the other methods. These calculations missed their check against measurements. ωB97M-V's barriers are 13 kJ/mol (17%) off on average for molecules in water, and order 49 of 53 clearly different pairs rightly, but its differences are about as far off as the measured ones are large. Against films' etch rates it's 27 kJ/mol (30%) off for Si, Ge and their compounds, and 44 (54%) too low for metals' oxides. It orders only 24 of 35 clear pairs of films rightly, and wrongly makes nitride faster than silica in dilute HF, and Ge slower than Si in H₂O₂."], "members": [{"member": "Si(OH)₃–OSiH₃", "ωB97M-V": 57.1, "PBE0-D3(BJ)": 58.0, "r²SCAN-D4": 47.3, "LC-ωPBE-D3(BJ)": 68.0, "CCSD(T)": 59.6, "ωB97M-V in C-PCM": 52.3}, {"member": "Si(NH₂)(OH)₂–OSiH₃", "ωB97M-V": 61.0, "PBE0-D3(BJ)": 60.6, "r²SCAN-D4": 49.9, "LC-ωPBE-D3(BJ)": 70.6, "CCSD(T)": 64.1, "ωB97M-V in C-PCM": 58.5}, {"member": "Si(NH₂)₂(OH)–OSiH₃", "ωB97M-V": 67.7, "PBE0-D3(BJ)": 66.5, "r²SCAN-D4": 56.2, "LC-ωPBE-D3(BJ)": 76.9, "CCSD(T)": 70.9, "ωB97M-V in C-PCM": 65.3}, {"member": "Si(NH₂)₃–OSiH₃", "ωB97M-V": 69.3, "PBE0-D3(BJ)": 69.2, "r²SCAN-D4": 60.5, "LC-ωPBE-D3(BJ)": 77.6, "CCSD(T)": 73.6, "ωB97M-V in C-PCM": 71.4}], "agreement": {"margin": 4.0, "all methods": {"on_each_member's_sign": {"agree": 4, "disagree": 0}, "on_each_pair's_order": {"agree": 4, "disagree": 0, "too_close_to_tell": 2}}, "PBE0-D3(BJ) against ωB97M-V": {"on_each_member's_sign": {"agree": 4, "disagree": 0}, "on_each_pair's_order": {"agree": 4, "disagree": 0, "too_close_to_tell": 2}, "mean_difference": -0.2, "mean_absolute_difference_as_percent_of_the_mean_size": 1.0, "mean_absolute_difference_in_changes_between_members_as_percent_of_their_mean_size": 15.2}, "r²SCAN-D4 against ωB97M-V": {"on_each_member's_sign": {"agree": 4, "disagree": 0}, "on_each_pair's_order": {"agree": 4, "disagree": 0, "too_close_to_tell": 2}, "mean_difference": -10.3, "mean_absolute_difference_as_percent_of_the_mean_size": 16.2, "mean_absolute_difference_in_changes_between_members_as_percent_of_their_mean_size": 21.7}, "LC-ωPBE-D3(BJ) against ωB97M-V": {"on_each_member's_sign": {"agree": 4, "disagree": 0}, "on_each_pair's_order": {"agree": 4, "disagree": 0, "too_close_to_tell": 2}, "mean_difference": 9.5, "mean_absolute_difference_as_percent_of_the_mean_size": 14.9, "mean_absolute_difference_in_changes_between_members_as_percent_of_their_mean_size": 18.9}, "CCSD(T) against ωB97M-V": {"on_each_member's_sign": {"agree": 4, "disagree": 0}, "on_each_pair's_order": {"agree": 4, "disagree": 0, "too_close_to_tell": 2}, "mean_difference": 3.27, "mean_absolute_difference_as_percent_of_the_mean_size": 5.1, "mean_absolute_difference_in_changes_between_members_as_percent_of_their_mean_size": 12.7}, "ωB97M-V in C-PCM against ωB97M-V": {"on_each_member's_sign": {"agree": 4, "disagree": 0}, "on_each_pair's_order": {"agree": 4, "disagree": 0, "too_close_to_tell": 2}, "mean_difference": -1.9, "mean_absolute_difference_as_percent_of_the_mean_size": 4.6, "mean_absolute_difference_in_changes_between_members_as_percent_of_their_mean_size": 48.0}}}]}